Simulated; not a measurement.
{"formula": "CaLa2Sn5", "space_group": "Cmcm", "property": "plasma frequency and Fermi velocity", "method": {"name": "r²SCAN", "program": "The DFT code and BoltzTraP2 26.3.1", "known_error": "In our tests on 28 metals, its plasma frequencies missed the measured ones by 13% in the median and were mostly too high, most of all in the magnets Fe and FeSn, at 1.7 and 2.6 times the measured."}, "notes": ["BoltzTraP2 interpolated the bands from 4046 irreducible k-points. The sums over the Fermi surface are at 300 K, without spin–orbit coupling. The plasma frequency is Drude's, unscreened. All electrons are taken to have one mean free path λ, which isn't calculated. Correlations that make electrons heavier are left out."], "structure": {"cell": {"a": 10.365, "b": 8.498, "c": 10.437}, "sites": [["Ca", "4c", 0, 0.1348, 0.25], ["La", "8e", 0.2962, 0, 0], ["Sn", "4c", 0, 0.5283, 0.25], ["Sn", "8f", 0, 0.1852, 0.5453], ["Sn", "8g", 0.2071, 0.7836, 0.25]], "relaxed_in": "r²SCAN", "starting_structure": "a guess, made by putting other elements into another crystal's structure, and relaxing or resizing it with learned potentials"}, "values": {"plasma_frequency_eV": 2.21, "rms_fermi_velocity_1e5_m_per_s": 3.4, "resistivity_times_mean_free_path_1e-16_ohm_m2": 37.5, "lowest_plasma_frequency_eV": 2.18, "highest_plasma_frequency_eV": 2.23, "resistivity_times_mean_free_path_along_best_axis_1e-16_ohm_m2": 37.0, "resistivity_times_mean_free_path_along_worst_axis_1e-16_ohm_m2": 38.4}, "ground_state": {"method": "r²SCAN", "program": "dft", "energy_above_hull_meV_per_atom": 5, "magnetic_order": "none"}, "notes_on_the_results": {"notes": ["The plasma frequency is 2.23 eV along c, 2.21 along b and 2.18 along a, with a root mean square of 2.21. On their own k-mesh, these sums have 0.46 states per eV and atom at the Fermi level.", "The resistivity times λ is 37.0 × 10⁻¹⁶ Ω m² along a, 37.2 along b and 38.4 along c, with a harmonic mean of 37.5."]}, "run_times": {"this_property": ["r²SCAN single point with band energies, 13 runs (16 atoms, 108 k-points): from 14 s (bands at 42 k-points) to 2.5 min (bands at 1,440 k-points) on 16 vCPUs (AMD EPYC), summing to 16 min.", "BoltzTraP2, band interpolation and Boltzmann transport, 5 runs (16 atoms): from 3 s (8 bands, 42 irreducible k-points) to 14 s (9 bands, 1,440 irreducible k-points) on 4 vCPUs (AMD EPYC), summing to 26 s.", "BoltzTraP2, band interpolation and Boltzmann transport (16 atoms, 9 bands, 4,046 irreducible k-points): 52 s on 32 vCPUs (AMD EPYC).", "Together these used 4.9 vCPU-hours."]}}